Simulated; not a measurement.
{"material": "amorphous Si₅₉Al₂₁Ta₂₀ oxide", "family": "silicate, aluminate and oxynitride glasses", "design": {"Al": 21, "Mg": 0, "Sr": 0, "La": 0, "Y": 0, "Sc": 0, "Ta": 20, "Ti": 0, "nitrogen": 0}, "nominal_atomic_percent": {"Si": 19.7, "Al": 7.01, "Ta": 6.68, "O": 66.61}, "method": "One small cell of this glass, which a learned potential quenched from the melt. r²SCAN in the DFT code relaxed the atoms without spin, in a cell whose volume the potential had set, and HSE06 was run on the result. A gap lies between a cell's highest filled and lowest empty levels at Γ, so tail and defect states count. The formation energy is from the elements' crystals and O₂ and N₂ molecules, with no correction. The quench is many orders of magnitude faster than any real melt's, and the glass has no hydrogen or pores, so a deposited film may be denser or lighter. This composition may crystallise or unmix when it is really melted.", "check_against_measurements": "None of these values has been checked against measurements.", "atoms_in_the_cell": {"Al": 5, "O": 52, "Si": 16, "Ta": 5}, "shows_crystalline_order": false, "formation_energy_ev_per_atom": -2.941, "r2scan_gap_ev": 3.493, "hse06_gap_ev": 4.667, "relaxation": {"converged": true, "steps": 12, "energy_change_ev": -0.178, "largest_force_left_ev_per_angstrom": 0.033}, "structure_from_the_learned_potential": {"cubic_cell_side_angstrom": 10.616, "positions_angstrom": {"Al": [[4.8, 7.156, 8.012], [7.13, 1.835, 3.209], [9.696, 0.409, 6.674], [3.122, 6.861, 2.23], [6.239, 4.474, 1.128]], "O": [[2.653, 1.347, 10.045], [0.638, 2.942, 0.397], [10.05, 9.692, 5.671], [8.824, 7.382, 10.235], [4.508, 5.675, 8.813], [4.047, 3.187, 8.067], [6.255, 2.649, 7.02], [0.341, 4.277, 5.911], [4.884, 0.747, 8.336], [6.643, 8.482, 0.786], [0.075, 7.367, 4.656], [3.119, 8.158, 3.413], [3.147, 0.29, 3.728], [4.169, 7.403, 0.97], [9.027, 6.201, 2.893], [0.759, 7.931, 7.141], [9.481, 3.805, 3.475], [5.734, 0.943, 3.692], [9.038, 2.1, 9.983], [8.16, 5.769, 8.164], [0.861, 9.441, 3.152], [8.705, 3.374, 6.968], [4.029, 2.888, 3.878], [4.189, 1.399, 5.929], [7.42, 2.919, 4.657], [8.795, 7.56, 6.466], [9.586, 4.807, 10.126], [5.142, 3.749, 10.581], [2.434, 9.67, 8.26], [0.265, 3.269, 8.458], [8.332, 10.058, 10.274], [10.535, 0.324, 0.533], [3.685, 5.231, 2.495], [2.669, 4.071, 9.956], [3.436, 7.581, 7.051], [6.374, 5.534, 2.63], [10.01, 0.259, 8.379], [7.097, 3.263, 2.177], [6.226, 7.127, 7.042], [8.496, 0.764, 2.768], [7.61, 5.525, 5.407], [2.22, 9.424, 5.582], [1.725, 4.023, 3.571], [7.149, 5.448, 0.046], [0.497, 1.487, 3.298], [4.402, 9.998, 0.481], [8.095, 0.921, 6.245], [0.046, 1.873, 6.093], [4.903, 8.502, 9.248], [2.908, 2.748, 1.622], [9.262, 8.787, 1.802], [1.293, 6.752, 1.976]], "Si": [[2.405, 9.464, 3.969], [2.24, 8.606, 6.992], [4.19, 4.224, 9.357], [3.172, 3.776, 2.843], [8.221, 8.64, 0.447], [10.209, 8.145, 6.028], [2.236, 2.775, 0.174], [10.314, 3.265, 6.977], [9.484, 0.522, 9.859], [5.083, 8.484, 0.283], [8.376, 5.849, 9.767], [7.646, 6.475, 6.78], [7.61, 2.433, 6.216], [10.135, 3.321, 9.92], [4.811, 2.023, 7.287], [4.298, 1.328, 4.282]], "Ta": [[0.316, 3.124, 4.305], [7.748, 4.844, 3.63], [10.427, 7.414, 2.816], [3.657, 10.5, 9.421], [10.192, 0.148, 2.362]]}}, "structure_relaxed_by_dft": {"cubic_cell_side_angstrom": 10.616, "positions_angstrom": {"Al": [[4.784, 7.156, 8.013], [7.125, 1.855, 3.213], [9.698, 0.419, 6.651], [3.136, 6.876, 2.249], [6.275, 4.448, 1.124]], "O": [[2.666, 1.362, 10.002], [0.666, 2.945, 0.359], [10.027, 9.691, 5.648], [8.817, 7.393, 10.199], [4.606, 5.68, 8.862], [4.087, 3.19, 8.086], [6.333, 2.674, 7.107], [0.483, 4.237, 5.881], [4.941, 0.751, 8.348], [6.634, 8.457, 0.759], [0.01, 7.353, 4.665], [3.141, 8.177, 3.418], [3.128, 0.281, 3.781], [4.164, 7.391, 0.96], [9.055, 6.091, 2.83], [0.739, 7.942, 7.159], [9.455, 3.678, 3.585], [5.667, 1.029, 3.613], [9.042, 2.105, 9.976], [8.096, 5.753, 8.181], [0.848, 9.4, 3.144], [8.78, 3.416, 6.878], [3.838, 2.904, 3.946], [4.284, 1.418, 5.939], [7.305, 2.97, 4.67], [8.787, 7.596, 6.546], [9.558, 4.797, 10.134], [5.178, 3.714, 10.597], [2.474, 9.667, 8.242], [0.269, 3.282, 8.449], [8.324, 10.055, 10.276], [10.506, 0.32, 0.555], [3.669, 5.225, 2.499], [2.716, 4.105, 9.957], [3.394, 7.517, 7.061], [6.361, 5.48, 2.693], [9.987, 0.254, 8.375], [7.176, 3.272, 2.166], [6.207, 7.168, 7.032], [8.481, 0.742, 2.807], [7.632, 5.592, 5.403], [2.186, 9.381, 5.59], [1.586, 4.065, 3.347], [7.14, 5.506, 0.089], [0.492, 1.424, 3.3], [4.401, 10.003, 0.477], [8.116, 0.962, 6.195], [0.086, 1.854, 6.093], [4.854, 8.515, 9.247], [2.954, 2.73, 1.587], [9.25, 8.76, 1.8], [1.287, 6.79, 2.021]], "Si": [[2.396, 9.452, 3.991], [2.236, 8.575, 7.004], [4.247, 4.233, 9.372], [3.106, 3.78, 2.805], [8.204, 8.627, 0.426], [10.192, 8.154, 6.05], [2.266, 2.788, 0.137], [10.384, 3.263, 6.946], [9.465, 0.525, 9.854], [5.065, 8.489, 0.277], [8.358, 5.852, 9.777], [7.623, 6.508, 6.809], [7.633, 2.474, 6.214], [10.137, 3.326, 9.902], [4.879, 2.043, 7.31], [4.257, 1.358, 4.292]], "Ta": [[0.364, 3.098, 4.295], [7.749, 4.835, 3.664], [10.396, 7.393, 2.826], [3.692, 10.509, 9.399], [10.159, 0.119, 2.383]]}}, "run_times": ["a learned potential's quench at 7 K/ps in LAMMPS, 4 melts to a run, 4 runs (398 to 401 atoms): 2,603 to 5,820 s each on 4 vCPUs (AMD EPYC, Intel Xeon).", "a learned potential's quench of 6 small cells in LAMMPS (78 atoms): 349 s on 4 vCPUs (AMD EPYC).", "r²SCAN relaxation, 6 runs (78 to 83 atoms): 34 to 67 s each on 16 vCPUs (AMD EPYC, Intel Xeon).", "r²SCAN single point, 6 runs (78 to 83 atoms): 6 to 12 s each on 16 vCPUs (AMD EPYC, Intel Xeon).", "HSE06 single point, 6 runs (78 to 83 atoms): 13 to 35 s each on 16 vCPUs (AMD EPYC, Intel Xeon)."]}